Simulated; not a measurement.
{"material": "P2₁/m ZrSe₃(001) on P4₂/nmc ZrO₂(001)", "family": "junctions of semiconductors and insulators", "design": {"substrate": "ZrO2 P4_2/nmc", "film": "ZrSe3", "fit": 1}, "method": "One abrupt interface between two stoichiometric slabs in vacuum, at 0 K, with the film strained to the substrate. Indices are on the axes of each space group's standard setting. Each crystal was relaxed beforehand in r²SCAN+rVV10 in VASP. The learned potential PET-MAD ranked its faces and endings, and with D3 chose the arrangement, and but for magnetic metals and some other magnets set the film's thinning and inner displacements and each slab's far face, which DFT holds as they are. r²SCAN+rVV10 in our DFT code (PAW, 480 eV, dipole correction) relaxed up to 6 Å on each side of the interface, and the same atoms of each slab alone, for up to three pairs of endings. The values are those of the pair with the highest work of separation less the cost of its two cuts, which is the potential's less what the bare slabs gain in DFT. Band edges are those of the unstrained bulk crystals in HSE06, plus any spin–orbit shift from r²SCAN in VASP, lined up by the atoms' potentials in each slab's middle, and followed to the interface along any field there.", "check_against_measurements": {"summary": "The valence offsets were compared with published measurements on 103 pairs, whatever face was measured, and the conduction offsets on 40, many of them derived from measured gaps. They were 0.91 and 0.93 eV off (root mean square). Half of the valence offsets were within 0.38 eV, but 19 missed by over 1 eV, and the worst by 3.9 eV. Sorted afterwards, those with a face that is said to be made neutral by a partly filled plane, or with a warning of a field, did no better than predicting no change, and those with a gap of over 6 eV were about 1.2 eV off. The work and the dipole are unchecked. About a fifth of the library was added after this comparison: most of its magnets, ordered alloys and semimetals, every crystal of over 24 atoms, and those with Pr, Nd or a noble gas.", "properties": {"valence offset": {"bar": "missed, with a mean error in a change of 0.92 eV, against a bar of 0.35 and 1.76 for predicting no change", "least_change_taken_as_resolved": "0.95 eV"}, "conduction offset": {"bar": "missed, with a mean error in a change of 0.70 eV, against a bar of 0.35 and 1.42 for predicting no change", "least_change_taken_as_resolved": "0.95 eV"}}}, "warnings": ["Nothing tests how far the two crystals would react in time, or whether this interface could be grown. Other faces, endings or oxygen contents can give very different values."], "substrate": {"formula": "ZrO2", "space_group": "P4_2/nmc", "lattice_lengths_A": [3.596, 3.596, 5.201], "face": "(001)", "cells_in_the_ending": 1, "outer_planes_before_relaxing": "O, Zr at 1.0 Å, O at 2.1 Å, O at 2.6 Å", "on_the_relaxed_bare_face": "each element's outermost atom lies at a depth of 0.0 Å for O and 0.9 Å for Zr", "hse06_gap_eV": 5.69, "r2scan_rvv10_gap_without_spin_orbit_coupling_eV": 4.58, "spin_orbit_coupling_included": true, "bare_ionisation_energy_eV": 8.89, "bare_electron_affinity_eV": 3.2}, "film": {"formula": "ZrSe3", "space_group": "P2_1/m", "lattice_lengths_A": [5.418, 3.761, 9.544], "face": "(001)", "cells_in_the_ending": 1, "outer_planes_before_relaxing": "Se₂, Zr at 1.7 Å, Se at 2.6 Å", "on_the_relaxed_bare_face": "each element's outermost atom lies at a depth of 0.0 Å for Se and 1.7 Å for Zr", "note": "The lattice lengths are the unstrained crystal's, and the bare levels the strained film's.", "hse06_gap_eV": 0.95, "r2scan_rvv10_gap_without_spin_orbit_coupling_eV": 0.56, "spin_orbit_coupling_included": true, "bare_ionisation_energy_eV": 5.59, "bare_electron_affinity_eV": 4.64}, "fit": "2 cells of ZrSe₃(001) on 3 of ZrO₂(001), with [010] along [100], in 38.8 Å² and 111 atoms; the film is strained by −0.4% and −4.4% in the plane and +2.2% along its normal", "values": {"valence_offset_eV": 2.83, "conduction_offset_eV": -1.92, "work_of_separation_J_per_m2": 0.36, "shortest_distance_across_A": 3.21, "interface_dipole_eV": -0.48, "alignment": "straddling (type I), with the lower conduction edge in ZrSe₃ and the higher valence edge in ZrSe₃"}, "standard_errors": {}, "definitions": {"valence_offset_eV": "The film's valence edge less the substrate's.", "conduction_offset_eV": "The film's conduction edge less the substrate's.", "work_of_separation_J_per_m2": "The energy to part the interface into two relaxed slabs, with the film still strained.", "shortest_distance_across_A": "The shortest distance between an atom of the substrate and one of the film.", "interface_dipole_eV": "How far joining raises the film's levels against the substrate's, from where a common vacuum level puts them."}, "search": ["the learned potential PET-MAD, with D3's dispersion, relaxed 32 placings, and has a work of separation of 0.42 J/m² for this one", "ZrO₂ ends, before relaxing and in one cell of its face, in O, Zr at 1.0 Å, O at 2.1 Å, O at 2.6 Å", "ZrSe₃ ends, before relaxing and in one cell of its face, in Se₂, Zr at 1.7 Å, Se at 2.6 Å"], "other_endings": [], "bonding": "shortest distance across 3.21 Å (Se–O, the film's atom first); contacts within 1.17 times their covalent radii and 0.7 Å of both atoms' shortest: none", "structure": {"cell_A": [[3.596, 0.0, 0.0], [0.0, 10.788, 0.0], [0.0, 0.0, 60.48]], "symbols": "O Zr O O Zr O O Zr O O Zr O O Zr O O Zr O O Zr O O Zr O O Zr O O Zr O O Zr O O Zr O O Zr O O Zr O O Zr O O Zr O O Zr O O Zr O O Zr O O Zr O O Zr O Se Se Zr Se Se Zr Se Se Se Se Zr Se Se Zr Se Se Se Se Zr Se Se Zr Se Se Se Se Zr Se Se Zr Se Se Se Se Zr Se Se Zr Se Se Se Se Zr Se Se Zr Se Se", "substrate_atoms": 63, "positions_from_the_learned_potential_A": [[1.78, 0.01, 7.31], [1.78, 1.8, 8.26], [3.58, 1.81, 9.2], [1.78, 0.01, 9.93], [3.58, 0.0, 10.9], [3.59, 1.8, 11.9], [1.8, 0.0, 12.51], [1.8, 1.8, 13.52], [0.0, 1.8, 14.56], [1.8, 0.0, 15.08], [0.0, 0.0, 16.12], [0.0, 1.8, 17.16], [1.8, 0.0, 17.68], [1.8, 1.8, 18.72], [0.0, 1.81, 19.74], [1.79, 0.01, 20.34], [0.01, 0.01, 21.33], [3.44, 1.8, 22.3], [1.66, 0.0, 23.06], [1.83, 1.8, 23.98], [0.0, 1.8, 24.92], [1.78, 3.6, 7.31], [1.78, 5.4, 8.26], [3.58, 5.4, 9.2], [1.78, 3.6, 9.93], [3.58, 3.6, 10.9], [3.59, 5.4, 11.9], [1.8, 3.6, 12.51], [1.8, 5.39, 13.52], [0.0, 5.39, 14.56], [1.8, 3.6, 15.08], [0.0, 3.6, 16.12], [0.0, 5.39, 17.16], [1.8, 3.6, 17.68], [1.8, 5.39, 18.72], [0.0, 5.41, 19.73], [1.79, 3.61, 20.34], [3.59, 3.6, 21.34], [3.44, 5.4, 22.3], [1.68, 3.6, 23.06], [1.84, 5.41, 23.98], [0.01, 5.43, 24.92], [1.78, 7.2, 7.31], [1.78, 9.0, 8.26], [3.58, 9.0, 9.2], [1.78, 7.2, 9.93], [3.58, 7.19, 10.9], [3.59, 8.99, 11.9], [1.8, 7.19, 12.51], [1.8, 8.99, 13.52], [0.0, 8.99, 14.56], [1.8, 7.19, 15.08], [0.0, 7.19, 16.12], [0.0, 8.99, 17.16], [1.8, 7.19, 17.68], [1.8, 8.99, 18.72], [3.59, 9.0, 19.73], [1.79, 7.21, 20.34], [0.01, 7.2, 21.33], [3.55, 9.0, 22.31], [1.66, 7.21, 23.06], [1.48, 9.0, 24.01], [3.31, 9.0, 24.95], [3.51, 7.25, 53.17], [3.53, 10.3, 53.17], [1.72, 0.69, 51.49], [1.72, 8.78, 50.52], [3.52, 0.69, 49.46], [3.52, 8.78, 48.5], [1.72, 9.95, 46.83], [1.72, 7.62, 46.8], [3.51, 0.62, 43.51], [3.53, 9.08, 43.49], [1.72, 10.25, 41.81], [1.72, 7.55, 40.86], [3.52, 10.25, 39.78], [3.52, 7.55, 38.83], [1.72, 8.72, 37.16], [1.72, 0.99, 37.13], [3.51, 10.18, 33.84], [3.53, 7.85, 33.82], [1.72, 9.02, 32.14], [1.72, 0.93, 31.18], [3.52, 9.02, 30.11], [3.52, 0.92, 29.15], [1.7, 7.48, 27.45], [1.72, 10.58, 27.43], [3.51, 1.86, 53.17], [3.53, 4.9, 53.17], [1.72, 6.08, 51.49], [1.72, 3.38, 50.52], [3.52, 6.08, 49.46], [3.52, 3.38, 48.5], [1.72, 4.56, 46.83], [1.72, 2.22, 46.8], [3.51, 6.02, 43.51], [3.53, 3.68, 43.49], [1.72, 4.86, 41.81], [1.72, 2.16, 40.86], [3.52, 4.85, 39.78], [3.52, 2.15, 38.83], [1.72, 3.33, 37.16], [1.72, 6.39, 37.13], [3.51, 4.79, 33.84], [3.53, 2.45, 33.82], [1.72, 3.63, 32.14], [1.72, 6.33, 31.19], [3.52, 3.63, 30.13], [3.52, 6.34, 29.16], [1.72, 2.14, 27.55], [1.74, 5.13, 27.54]], "relaxed_positions_A": [[1.78, 0.01, 7.31], [1.78, 1.8, 8.26], [3.58, 1.81, 9.2], [1.78, 0.01, 9.93], [3.58, 0.0, 10.9], [3.59, 1.8, 11.9], [1.8, 0.0, 12.51], [1.8, 1.8, 13.52], [0.0, 1.8, 14.56], [1.8, 0.0, 15.08], [0.0, 0.0, 16.12], [0.0, 1.8, 17.16], [1.8, 0.0, 17.68], [1.8, 1.8, 18.72], [0.0, 1.8, 19.73], [1.79, 0.0, 20.33], [0.0, 0.01, 21.33], [3.49, 1.8, 22.3], [1.7, -0.0, 23.05], [1.83, 1.8, 23.97], [0.01, 1.79, 24.9], [1.78, 3.6, 7.31], [1.78, 5.4, 8.26], [3.58, 5.4, 9.2], [1.78, 3.6, 9.93], [3.58, 3.6, 10.9], [3.59, 5.4, 11.9], [1.8, 3.6, 12.51], [1.8, 5.39, 13.52], [0.0, 5.39, 14.56], [1.8, 3.6, 15.08], [0.0, 3.6, 16.12], [0.0, 5.39, 17.16], [1.8, 3.6, 17.68], [1.8, 5.39, 18.72], [0.0, 5.4, 19.73], [1.79, 3.6, 20.33], [3.59, 3.6, 21.33], [3.49, 5.4, 22.3], [1.72, 3.6, 23.05], [1.83, 5.41, 23.97], [0.01, 5.42, 24.9], [1.78, 7.2, 7.31], [1.78, 9.0, 8.26], [3.58, 9.0, 9.2], [1.78, 7.2, 9.93], [3.58, 7.19, 10.9], [3.59, 8.99, 11.9], [1.8, 7.19, 12.51], [1.8, 8.99, 13.52], [0.0, 8.99, 14.56], [1.8, 7.19, 15.08], [0.0, 7.19, 16.12], [0.0, 8.99, 17.16], [1.8, 7.19, 17.68], [1.8, 8.99, 18.72], [3.59, 8.99, 19.73], [1.79, 7.2, 20.33], [0.0, 7.2, 21.33], [3.58, 9.0, 22.3], [1.7, 7.21, 23.05], [1.53, 9.0, 24.0], [3.36, 9.0, 24.93], [3.51, 7.26, 53.22], [3.53, 10.3, 53.22], [1.72, 0.69, 51.54], [1.72, 8.78, 50.58], [3.52, 0.69, 49.51], [3.52, 8.78, 48.56], [1.72, 9.95, 46.88], [1.72, 7.62, 46.85], [3.51, 0.62, 43.57], [3.53, 9.08, 43.54], [1.72, 10.25, 41.87], [1.72, 7.55, 40.91], [3.52, 10.25, 39.84], [3.52, 7.55, 38.88], [1.72, 8.72, 37.21], [1.72, 1.0, 37.18], [3.51, 10.18, 33.89], [3.53, 7.85, 33.87], [1.72, 9.02, 32.19], [1.72, 0.93, 31.24], [3.52, 9.02, 30.16], [3.52, 0.92, 29.21], [1.71, 7.48, 27.49], [1.71, 10.56, 27.49], [3.51, 1.86, 53.22], [3.53, 4.91, 53.22], [1.72, 6.08, 51.54], [1.72, 3.39, 50.58], [3.52, 6.08, 49.51], [3.52, 3.38, 48.56], [1.72, 4.56, 46.88], [1.72, 2.22, 46.85], [3.51, 6.02, 43.57], [3.53, 3.69, 43.54], [1.72, 4.86, 41.87], [1.72, 2.16, 40.91], [3.52, 4.85, 39.84], [3.52, 2.16, 38.88], [1.72, 3.33, 37.21], [1.72, 6.39, 37.18], [3.51, 4.79, 33.89], [3.53, 2.46, 33.87], [1.72, 3.63, 32.19], [1.72, 6.33, 31.24], [3.52, 3.63, 30.17], [3.52, 6.34, 29.21], [1.73, 2.13, 27.59], [1.73, 5.13, 27.6]], "largest_force_eV_per_A": 0.054}, "run_times": ["structure search with the learned potential PET-MAD and D3 (111 atoms): 253 s on 16 vCPUs (AMD EPYC).", "r²SCAN+rVV10 potentials and edges of a bulk crystal in our DFT code, 2 runs (6 to 8 atoms): 4 to 10 s each on 16 vCPUs (AMD EPYC).", "HSE06 band edges of a bulk crystal in our DFT code, 2 runs (6 to 8 atoms): 6 to 9 s each on 16 vCPUs (AMD EPYC).", "r²SCAN+rVV10 relaxation of a slab in our DFT code, 3 runs (48 to 111 atoms): 71 to 437 s each on 16 vCPUs (AMD EPYC, Intel Xeon).", "r²SCAN+rVV10 single point of a slab in our DFT code, 3 runs (48 to 111 atoms): 19 to 125 s each on 16 vCPUs (AMD EPYC)."]}